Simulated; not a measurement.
{"material": "P6₃/mmc InSe(0001) on P-3m1 Pr₂O₂Se(0001)", "family": "junctions of semiconductors and insulators", "design": {"substrate": "Pr2O2Se", "film": "InSe", "fit": 1}, "method": "One abrupt interface between two stoichiometric slabs in vacuum, at 0 K, with the film strained to the substrate. Indices are on the axes of each space group's standard setting. Each crystal was relaxed beforehand in r²SCAN+rVV10 in VASP. The learned potential PET-MAD ranked its faces and endings, and with D3 chose the arrangement, and but for magnetic metals and some other magnets set the film's thinning and inner displacements and each slab's far face, which DFT holds as they are. r²SCAN+rVV10 in our DFT code (PAW, 480 eV, dipole correction) relaxed up to 6 Å on each side of the interface, and the same atoms of each slab alone, for up to three pairs of endings. The values are those of the pair with the highest work of separation less the cost of its two cuts, which is the potential's less what the bare slabs gain in DFT. Band edges are those of the unstrained bulk crystals in HSE06, plus any spin–orbit shift from r²SCAN in VASP, lined up by the atoms' potentials in each slab's middle, and followed to the interface along any field there.", "check_against_measurements": {"summary": "The valence offsets were compared with published measurements on 103 pairs, whatever face was measured, and the conduction offsets on 40, many of them derived from measured gaps. They were 0.91 and 0.93 eV off (root mean square). Half of the valence offsets were within 0.38 eV, but 19 missed by over 1 eV, and the worst by 3.9 eV. Sorted afterwards, those with a face that is said to be made neutral by a partly filled plane, or with a warning of a field, did no better than predicting no change, and those with a gap of over 6 eV were about 1.2 eV off. The work and the dipole are unchecked. About a fifth of the library was added after this comparison: most of its magnets, ordered alloys and semimetals, every crystal of over 24 atoms, and those with Pr, Nd or a noble gas.", "properties": {"valence offset": {"bar": "missed, with a mean error in a change of 0.92 eV, against a bar of 0.35 and 1.76 for predicting no change", "least_change_taken_as_resolved": "0.95 eV"}, "conduction offset": {"bar": "missed, with a mean error in a change of 0.70 eV, against a bar of 0.35 and 1.42 for predicting no change", "least_change_taken_as_resolved": "0.95 eV"}}}, "warnings": ["The 4f electrons of Pr are held in the core, as for a trivalent atom, by pslibrary's PAW files with an added f projector that was set by agreement with VASP.", "In real Pr₂O₂Se, 4f levels can lie inside this gap, which may then be narrower, and neither code has them.", "Nothing tests how far the two crystals would react in time, or whether this interface could be grown. Other faces, endings or oxygen contents can give very different values."], "caution": "Some of these results are doubtful; see the notes after them.", "substrate": {"formula": "Pr2O2Se", "space_group": "P-3m1", "lattice_lengths_A": [4.028, 4.028, 7.082], "face": "(0001)", "cells_in_the_ending": 1, "outer_planes_before_relaxing": "O, Pr at 0.6 Å, Se at 2.7 Å", "on_the_relaxed_bare_face": "each element's outermost atom lies at a depth of 0.0 Å for O, 0.6 Å for Pr and 2.6 Å for Se", "hse06_gap_eV": 3.0, "r2scan_rvv10_gap_without_spin_orbit_coupling_eV": 2.47, "spin_orbit_coupling_included": true, "bare_ionisation_energy_eV": 4.85, "bare_electron_affinity_eV": 1.85}, "film": {"formula": "InSe", "space_group": "P6_3/mmc", "lattice_lengths_A": [4.026, 4.026, 16.911], "face": "(0001)", "cells_in_the_ending": 1, "outer_planes_before_relaxing": "Se, In at 1.3 Å", "on_the_relaxed_bare_face": "each element's outermost atom lies at a depth of 0.0 Å for Se and 1.3 Å for In", "note": "The lattice lengths are the unstrained crystal's, and the bare levels the strained film's.", "hse06_gap_eV": 1.12, "r2scan_rvv10_gap_without_spin_orbit_coupling_eV": 0.81, "spin_orbit_coupling_included": true, "bare_ionisation_energy_eV": 5.69, "bare_electron_affinity_eV": 4.57}, "fit": "1 cell of InSe(0001) on 1 of Pr₂O₂Se(0001), with [2-1-10] along [11-20], in 14.1 Å² and 27 atoms; the film is strained by +0.1% and +0.1% in the plane and +0.1% along its normal", "values": {"valence_offset_eV": -1.06, "conduction_offset_eV": -2.94, "work_of_separation_J_per_m2": 0.44, "shortest_distance_across_A": 3.36, "interface_dipole_eV": -0.23, "alignment": "staggered (type II), with the lower conduction edge in InSe and the higher valence edge in Pr₂O₂Se"}, "standard_errors": {"valence_offset_eV": 0.2, "conduction_offset_eV": 0.2, "interface_dipole_eV": 0.2}, "definitions": {"valence_offset_eV": "The film's valence edge less the substrate's.", "conduction_offset_eV": "The film's conduction edge less the substrate's.", "work_of_separation_J_per_m2": "The energy to part the interface into two relaxed slabs, with the film still strained.", "shortest_distance_across_A": "The shortest distance between an atom of the substrate and one of the film.", "interface_dipole_eV": "How far joining raises the film's levels against the substrate's, from where a common vacuum level puts them.", "standard_errors": "Rough allowances for tied endings, a field in a slab, charge in r²SCAN's bands or a semimetal's gap on the k-mesh. They aren't statistical, and leave out the method's own error."}, "search": ["the learned potential PET-MAD, with D3's dispersion, relaxed 32 placings, and has a work of separation of 0.56 J/m² for this one", "Pr₂O₂Se ends, before relaxing and in one cell of its face, in O, Pr at 0.6 Å, Se at 2.7 Å", "InSe ends, before relaxing and in one cell of its face, in Se, In at 1.3 Å", "the potential has no spin, and was given La in place of Pr"], "other_endings": [], "bonding": "shortest distance across 3.36 Å (Se–Pr, the film's atom first); contacts within 1.17 times their covalent radii and 0.7 Å of both atoms' shortest: Se–Pr 7.1 per nm² at 3.36 Å", "structure": {"cell_A": [[4.028, 0.0, 0.0], [-2.014, 3.489, 0.0], [0.0, 0.0, 60.48]], "symbols": "O Pr Se Pr O O Pr Se Pr O O Pr Se Pr O Se In In Se Se In In Se Se In In Se", "substrate_atoms": 15, "positions_from_the_learned_potential_A": [[-0.0, 2.32, 7.92], [2.01, 1.16, 8.48], [-0.0, 0.0, 10.57], [-0.0, 2.33, 12.66], [2.01, 1.16, 13.28], [-0.0, 2.33, 15.06], [2.01, 1.16, 15.67], [0.0, 0.0, 17.71], [-0.0, 2.33, 19.75], [2.01, 1.16, 20.36], [-0.0, 2.33, 22.14], [2.01, 1.17, 22.8], [4.02, 0.0, 24.85], [-0.01, 2.32, 26.98], [2.02, 1.16, 27.48], [0.01, 2.33, 52.56], [2.02, 1.17, 51.29], [2.02, 1.16, 48.5], [0.0, 2.32, 47.23], [2.02, 1.16, 44.1], [0.0, 2.32, 42.83], [0.0, 2.32, 40.04], [2.02, 1.16, 38.77], [0.0, 2.32, 35.64], [2.02, 1.16, 34.39], [2.02, 1.17, 31.59], [0.01, 2.33, 30.32]], "relaxed_positions_A": [[-0.0, 2.32, 7.92], [2.01, 1.16, 8.48], [-0.0, 0.0, 10.57], [0.0, 2.33, 12.66], [2.01, 1.16, 13.28], [0.0, 2.33, 15.06], [2.01, 1.16, 15.67], [0.0, 0.0, 17.71], [0.0, 2.33, 19.75], [2.01, 1.16, 20.36], [0.0, 2.33, 22.14], [2.01, 1.16, 22.76], [4.03, -0.0, 24.8], [0.0, 2.33, 26.86], [2.02, 1.16, 27.44], [0.01, 2.33, 52.44], [2.02, 1.17, 51.17], [2.02, 1.16, 48.38], [0.0, 2.33, 47.11], [2.02, 1.16, 43.98], [0.0, 2.33, 42.71], [0.0, 2.33, 39.92], [2.02, 1.16, 38.65], [0.0, 2.33, 35.52], [2.02, 1.16, 34.25], [2.02, 1.16, 31.46], [0.0, 2.33, 30.22]], "largest_force_eV_per_A": 0.056}, "notes_on_the_results": {"warnings": ["In r²SCAN's narrower gaps the two crystals' bands overlap, so charge that passes between them may make the offsets too small."]}, "run_times": ["structure search with the learned potential PET-MAD and D3 (27 atoms): 72 s on 16 vCPUs (AMD EPYC).", "r²SCAN+rVV10 potentials and edges of a bulk crystal in our DFT code, 2 runs (5 to 8 atoms): 7 to 8 s each on 16 vCPUs (AMD EPYC, Intel Xeon).", "HSE06 band edges of a bulk crystal in our DFT code (5 atoms): 22 s on 16 vCPUs (AMD EPYC).", "HSE06 band edges of a bulk crystal in our DFT code (8 atoms): 14 s on 16 vCPUs (Intel Xeon).", "r²SCAN+rVV10 relaxation of a slab in our DFT code, 3 runs (12 to 27 atoms): 16 to 122 s each on 16 vCPUs (AMD EPYC).", "r²SCAN+rVV10 single point of a slab in our DFT code, 3 runs (12 to 27 atoms): 7 to 40 s each on 16 vCPUs (AMD EPYC)."]}